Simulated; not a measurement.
{"formula": "Li2MnSiS4", "space_group": "Pna2_1", "property": "altermagnetism and spin splitting", "method": {"name": "r²SCAN", "program": "dft", "known_error": "Its classing of a given order agreed with a second analysis for all 137 antiferromagnets in our tests, so it is as sure as the calculated order and structure."}, "notes": ["In the calculated order, spins are opposed in half of the Mn–Mn pairs at 5.29 Å and in half at 5.51 Å. The real crystal's pattern can be another.", "The remaining notes are on the crystal's structure and ground state.", "r²SCAN can choose the wrong magnetic order, or give one to a crystal that really has none."], "caution": "The crystal's structure or ground state is in some doubt; see the notes after the results.", "structure": {"cell": {"a": 13.192, "b": 7.808, "c": 6.246}, "sites": [["Li", "4a", 0.0764, 0.2435, 0], ["Li", "4a", 0.1611, 0.999, 0.4941], ["Mn", "4a", 0.1617, 0.49, 0.4926], ["Si", "4a", 0.089, 0.7433, 0.9934], ["S", "4a", 0.0634, 0.2456, 0.6064], ["S", "4a", 0.093, 0.7441, 0.652], ["S", "4a", 0.1625, 0.5171, 0.1055], ["S", "4a", 0.1628, 0.9693, 0.1064]], "relaxed_in": "r²SCAN", "starting_structure": "a guess, made by putting other elements into another crystal's structure, and relaxing or resizing it with learned potentials"}, "values": {"is_altermagnet": false, "largest_spin_moment_within_a_sphere_μB": 4.2, "best_other_order_less_best_altermagnet_meV_per_magnetic_atom": -1.3}, "ground_state": {"method": "r²SCAN", "program": "dft", "energy_above_hull_meV_per_atom": 0, "magnetic_order": "antiferromagnetic"}, "notes_on_the_results": {"notes": ["It isn't an altermagnet, since a translation takes one spin's atoms to the other's, which makes the two spins' bands the same at every k-point. Of the orders that were searched, the best altermagnet lies 1.3 meV per Mn higher.", "The remaining notes are on the crystal's structure and ground state.", "Without a U, the gap in r²SCAN of a compound with moments on an open d shell can be several times too narrow."]}}